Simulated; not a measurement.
{"formula": "FrF2", "space_group": "I4/mmm", "property": "magnetic ground state among collinear orders", "method": {"name": "r²SCAN", "program": "dft", "known_error": "On insulators without a U in our tests, it told rightly whether a magnet has a net moment or is an antiferromagnet in 124 of 135, missed measured ordered moments by 0.4 μB on average, and gave an order to 9 of 22 that really have none."}, "notes": ["The moments are spins alone, and a site's is that within a sphere whose radius is about 0.4 of its atom's shortest bond.", "The values with spin–orbit coupling rest on a further run, with no atom moved and the spins started along c. All the others leave it out.", "Nearly all the compounds of Fr from which the hull is built are copies of like elements' compounds, so a missing competing phase is likelier than usual.", "Where the moments lie on non-metals, the gap in r²SCAN can be far narrower than a hybrid functional's.", "With spin–orbit coupling a gap in r²SCAN is usually too narrow, so it needn't be nearer the real one than the gap without."], "caution": "Some of these results are doubtful; see the notes after them.", "values": {"magnetic_order": "antiferromagnetic", "kind_of_order_is_decided_in_this_method": true, "net_moment_μB_per_formula_unit": 0.0, "site_moments_μB": {"F": [0.47, -0.47]}, "with_spin_orbit": {"sizes_of_spin_moments_μB": {"F": 0.47}}, "without_it_on_the_same_k_points": {"sizes_of_spin_moments_μB": {"F": 0.47}}, "list_of_orders": [{"order": "the ground state's order (spins opposed in half of the F–F pairs at 3.66 Å, half at 4.30 Å and all at 6.03 Å)", "energy_meV_per_magnetic_atom": -2.3}, {"order": "spins opposed in half of the F–F pairs at 3.66 Å, all at 4.30 Å and all at 6.03 Å", "energy_meV_per_magnetic_atom": -2.3}, {"order": "spins opposed in half of the F–F pairs at 3.66 Å, none at 4.30 Å and all at 6.03 Å", "energy_meV_per_magnetic_atom": -2.2}, {"order": "parallel spins", "energy_meV_per_magnetic_atom": 0}]}, "structure": {"cell": {"a": 4.302, "c": 7.991}, "sites": [["Fr", "2a", 0, 0, 0], ["F", "4e", 0, 0, 0.377]], "relaxed_in": "r²SCAN", "starting_structure": "a guess, made by putting other elements into another crystal's structure, with its cell estimated from like compounds, by learned potentials and a fit to DFT's volumes"}, "ground_state": {"method": "r²SCAN", "program": "dft", "energy_above_hull_meV_per_atom": 0}, "notes_on_the_results": {"notes": ["By their coarse meshes of k-points, the list's energies can be several meV off.", "Spins are parallel out to 1.97 Å, and opposed in half of the F–F pairs at 3.66 Å and in half at 4.30 Å. The spins form (101) layers 0.9 to 2.9 Å apart, two up and two down.", "This is the lowest state found from 12 collinear starts. The list's distances and energies, per F, are from rougher runs with fewer k-points, on the structure relaxed from parallel spins. With the full k-points, and relaxed only where that promised a gain, this state lies 2.4 meV per F below parallel spins. Relaxing this order promised next to no gain, so its structure is the one to which the parallel start relaxed. The list leaves out further states, from +0.1 up."]}}